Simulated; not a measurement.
{"formula": "ZrTiTe", "space_group": "Pnma", "property": "plasma frequency and Fermi velocity", "method": {"name": "r²SCAN", "program": "The DFT code and BoltzTraP2 26.3.1", "known_error": "In our tests on 28 metals, its plasma frequencies missed the measured ones by 13% in the median and were mostly too high, most of all in the magnets Fe and FeSn, at 1.7 and 2.6 times the measured."}, "notes": ["BoltzTraP2 interpolated the bands from 2584 irreducible k-points. The sums over the Fermi surface are at 300 K, without spin–orbit coupling. The plasma frequency is Drude's, unscreened. All electrons are taken to have one mean free path λ, which isn't calculated. Correlations that make electrons heavier are left out."], "structure": {"cell": {"a": 7.211, "b": 3.835, "c": 8.796}, "sites": [["Zr", "4c", 0.0515, 0.25, 0.169], ["Ti", "4c", 0.132, 0.25, 0.5629], ["Te", "4c", 0.2525, 0.25, 0.8637]], "relaxed_in": "r²SCAN", "starting_structure": "a guess, made by putting other elements into another crystal's structure, and relaxing or resizing it with learned potentials"}, "values": {"plasma_frequency_eV": 2.25, "rms_fermi_velocity_1e5_m_per_s": 3.04, "resistivity_times_mean_free_path_1e-16_ohm_m2": 32.8, "lowest_plasma_frequency_eV": 2.04, "highest_plasma_frequency_eV": 2.43, "resistivity_times_mean_free_path_along_best_axis_1e-16_ohm_m2": 29.5, "resistivity_times_mean_free_path_along_worst_axis_1e-16_ohm_m2": 38.5}, "ground_state": {"method": "r²SCAN", "program": "dft", "energy_above_hull_meV_per_atom": 0, "magnetic_order": "none"}, "notes_on_the_results": {"notes": ["The plasma frequency is 2.43 eV along c, 2.27 along b and 2.04 along a, with a root mean square of 2.25. On their own k-mesh, these sums have 0.42 states per eV and atom at the Fermi level.", "The resistivity times λ is 29.5 × 10⁻¹⁶ Ω m² along c, 31.6 along b and 38.5 along a, with a harmonic mean of 32.8."]}, "run_times": {"this_property": ["r²SCAN single point with band energies, 10 runs (12 atoms, 200 k-points): from 14 s (bands at 168 k-points) to 50 s (bands at 1,292 k-points) on 16 vCPUs (AMD EPYC), summing to 4.5 min.", "BoltzTraP2, band interpolation and Boltzmann transport, 5 runs (12 atoms, 8 bands): from 4 s (69 irreducible k-points) to 52 s (2,584 irreducible k-points) on 4 vCPUs (AMD EPYC), summing to 76 s.", "Together these used 77 vCPU-minutes."]}}